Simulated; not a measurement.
{"formula": "Sr13Ni2", "space_group": "P-1", "property": "Bader charges", "method": {"name": "r²SCAN, with Bader's analysis of the density", "program": "our DFT code", "known_error": "In our tests on over 100 crystals, our DFT code's and VASP's mean charges of an element differed by 0.01 e in the median, and by about 0.3 e at most, in perchlorates, where our DFT code's match a calculation with all the electrons."}, "notes": ["Sites are numbered by element in the order of the structure's list, and are given only where an element's atoms differ by 0.05 e or more.", "A Bader charge is not an oxidation state: in a salt it's usually smaller, and in an alloy it also counts how the atoms share the space.", "Our own script averages the atoms' charges, and gives any maximum of the density on a bond between two like atoms of a non-metal or metalloid to those atoms."], "caution": "Some of these results are doubtful; see the notes after them.", "values": {"mean_charges_e": null}, "structure": {"cell": {"a": 7.468, "b": 9.624, "c": 11.356, "alpha": 115.05, "beta": 90.41, "gamma": 97.3}, "sites": [["Sr", "1a", 0, 0, 0], ["Sr", "2i", 0.0824, 0.4516, 0.3049], ["Sr", "2i", 0.1407, 0.9191, 0.6194], ["Sr", "2i", 0.2324, 0.3869, 0.9205], ["Sr", "2i", 0.3046, 0.8544, 0.2317], ["Sr", "2i", 0.3781, 0.3012, 0.5299], ["Sr", "2i", 0.4737, 0.7713, 0.8421], ["Ni", "2i", 0.1918, 0.1523, 0.2673]], "relaxed_in": "r²SCAN", "starting_structure": "a guess, made by putting other elements into another crystal's structure, and relaxing or resizing it with learned potentials"}, "ground_state": {"method": "r²SCAN", "program": "our DFT code", "energy_above_hull_meV_per_atom": 16, "magnetic_order": "ferromagnetic", "kind_of_order_is_decided_in_this_method": false}, "notes_on_the_results": {"notes": ["A run for this analysis departs from the ground state's: a moment differs by 0.76 μB. So one of the two isn't converged, or they are in different states. For that reason its figures, which follow, don't count as the crystal's values.", "Bader charges, in e, as each element's mean: Sr +0.44 and Ni −2.84.", "Where an element's atoms differ, their charges by site are: Sr1 +0.96, Sr2 +0.58, Sr3 +0.53, Sr4 −0.44, Sr5 +0.58, Sr6 +0.53 and Sr7 +0.57.", "The atoms' regions have mean volumes, in Å³, of: Sr 46.7 and Ni 62.3.", "The remaining notes are on the crystal's structure and ground state.", "The magnetic order is undecided, since a rougher run with opposed spins, which are slight within the atomic spheres, ended near or below parallel spins and wasn't followed up. DFT often gives a metal weak moments that the real one lacks, so this one's may not be real."]}, "run_times": {"this_property": ["Our DFT code, r²SCAN single point with Bader charges, 2 runs (15 atoms, 140 k-points, spin-polarised): 8.7 to 12 min each on 16 vCPUs (AMD EPYC)."]}}